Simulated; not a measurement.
{"material": "amorphous As₂₆Si₅S₆₉", "family": "chalcogenide glasses", "design": {"Ge": 0, "As": 26, "Sb": 0, "Si": 5, "Ga": 0, "chalcogens": {"S": 100}}, "nominal_atomic_percent": {"As": 26, "Si": 5, "S": 69.0}, "method": "One small cell of this glass, which a learned potential quenched from the melt. r²SCAN-D3 in the DFT code relaxed the atoms without spin, in a cell whose volume the potential had set, and HSE06 was run on the result. A gap lies between a cell's highest filled and lowest empty levels at Γ. The gap without tail states leaves about four orbitals per hundred atoms out of each band. The formation energy is from the elements' crystals, with no correction. The quench is many orders of magnitude faster than any real melt's, and the glass has no hydrogen or pores, so a deposited film may be denser or lighter. This composition may crystallise or unmix when it is really melted. In tests r²SCAN-D3 lowered the potential's resting cells by 20 to 75 meV/atom, so the potential's structures are approximate.", "check_against_measurements": "None of these values has been checked against measurements.", "atoms_in_the_cell": {"As": 22, "S": 57, "Si": 4}, "shows_crystalline_order": false, "formation_energy_ev_per_atom": -0.104, "r2scan_gap_ev": 0.446, "r2scan_gap_without_tail_states_ev": 1.967, "hse06_gap_ev": 0.908, "hse06_gap_without_tail_states_ev": 2.613, "relaxation": {"converged": true, "steps": 41, "energy_change_ev": -3.177, "largest_force_left_ev_per_angstrom": 0.044}, "structure_from_the_learned_potential": {"cubic_cell_side_angstrom": 13.201, "positions_angstrom": {"As": [[0.705, 12.011, 1.749], [7.089, 0.446, 0.248], [2.055, 6.598, 5.785], [1.059, 9.974, 9.8], [0.65, 3.338, 9.149], [9.829, 9.146, 1.341], [8.699, 5.51, 6.357], [12.055, 1.304, 11.115], [5.956, 0.034, 10.144], [2.735, 5.236, 2.436], [1.325, 9.137, 3.495], [2.555, 0.154, 12.716], [4.545, 2.634, 1.265], [2.93, 6.984, 10.294], [9.372, 1.367, 8.752], [11.8, 4.306, 5.519], [9.179, 8.779, 7.38], [10.68, 9.395, 11.543], [12.708, 8.247, 7.682], [4.213, 11.122, 6.927], [3.918, 8.816, 1.498], [4.366, 11.269, 1.729]], "S": [[4.825, 12.001, 4.899], [8.668, 2.084, 0.161], [6.567, 10.638, 1.758], [0.638, 6.044, 7.403], [7.676, 2.787, 9.343], [1.389, 2.787, 6.879], [9.149, 0.293, 5.013], [5.984, 5.974, 9.201], [10.062, 6.694, 7.747], [5.692, 1.399, 11.949], [11.389, 10.45, 2.457], [4.032, 11.568, 12.727], [7.403, 1.011, 5.887], [9.202, 5.269, 1.15], [12.968, 4.285, 11.405], [8.147, 9.184, 9.435], [12.82, 2.288, 6.05], [11.171, 12.512, 10.389], [1.406, 11.298, 4.029], [11.41, 3.751, 3.351], [0.674, 1.161, 9.788], [3.569, 8.599, 3.693], [9.157, 13.01, 10.405], [9.081, 7.945, 10.727], [1.346, 9.237, 1.268], [5.981, 1.844, 8.744], [2.292, 0.467, 1.749], [2.167, 6.69, 12.416], [5.124, 6.725, 10.909], [10.66, 12.371, 2.203], [9.497, 6.479, 4.422], [5.983, 1.079, 2.132], [9.26, 10.57, 12.883], [5.56, 7.446, 7.788], [6.303, 8.611, 1.571], [1.291, 9.665, 7.565], [5.318, 6.35, 6.076], [12.972, 8.093, 9.949], [11.306, 8.047, 0.03], [5.94, 4.335, 0.573], [3.961, 3.51, 3.27], [1.275, 4.023, 1.18], [3.728, 5.143, 6.428], [2.879, 3.767, 9.493], [10.957, 10.033, 7.8], [6.399, 11.156, 7.676], [3.719, 12.78, 9.811], [9.856, 3.569, 6.422], [1.167, 5.385, 4.081], [8.459, 11.521, 4.862], [7.915, 3.407, 3.447], [12.285, 0.387, 2.316], [3.17, 3.448, 11.505], [3.49, 13.097, 7.809], [0.62, 12.227, 12.517], [3.086, 9.233, 10.492], [10.841, 2.722, 9.798]], "Si": [[9.55, 4.76, 3.185], [1.581, 4.65, 12.371], [7.795, 3.652, 1.315], [6.685, 12.187, 5.853]]}}, "structure_relaxed_by_dft": {"cubic_cell_side_angstrom": 13.201, "positions_angstrom": {"As": [[0.829, 11.982, 2.456], [6.997, 0.409, 0.399], [1.98, 6.349, 5.94], [1.473, 10.051, 10.308], [1.089, 3.549, 8.719], [9.554, 8.97, 0.943], [9.102, 5.774, 6.06], [12.12, 2.162, 11.288], [5.914, 12.819, 10.348], [2.729, 5.404, 2.248], [1.136, 9.632, 4.7], [2.739, 12.875, 0.025], [4.495, 2.822, 1.113], [3.288, 6.883, 9.885], [9.545, 1.605, 9.075], [12.045, 4.156, 5.193], [9.23, 8.927, 7.206], [10.564, 9.712, 11.265], [12.803, 9.14, 7.875], [3.678, 11.534, 6.792], [3.768, 8.729, 2.495], [5.06, 10.737, 1.667]], "S": [[4.548, 12.818, 5.135], [8.661, 1.938, 0.422], [6.33, 8.917, 0.991], [0.605, 5.616, 7.552], [7.482, 2.534, 9.34], [1.565, 2.556, 6.571], [8.617, 12.725, 4.147], [6.263, 5.825, 8.565], [10.422, 7.03, 7.405], [5.704, 1.218, 11.926], [10.165, 10.427, 2.586], [3.965, 10.943, 12.897], [7.957, 0.391, 5.972], [9.422, 5.106, 0.868], [0.209, 4.885, 10.67], [8.165, 8.886, 9.254], [12.938, 2.127, 5.832], [11.36, 13.108, 11.087], [1.123, 11.838, 4.92], [11.39, 3.38, 3.16], [0.001, 1.663, 9.34], [3.401, 9.094, 4.684], [9.359, 0.013, 10.707], [9.441, 7.875, 10.476], [0.754, 9.748, 2.449], [6.228, 1.136, 8.579], [2.821, 12.969, 2.304], [2.824, 6.779, 12.131], [5.567, 6.72, 10.233], [10.862, 12.07, 1.475], [10.053, 6.464, 4.073], [5.731, 1.215, 2.114], [8.849, 10.483, 12.633], [5.89, 7.23, 7.019], [5.891, 7.912, 2.786], [0.744, 11.037, 8.375], [5.327, 5.926, 5.546], [13.155, 8.369, 10.038], [11.526, 8.656, 13.012], [6.028, 4.39, 0.407], [3.748, 3.572, 3.129], [1.153, 4.428, 0.839], [3.679, 4.898, 6.225], [3.252, 3.553, 9.495], [10.905, 10.34, 7.821], [5.842, 11.008, 7.529], [3.616, 12.595, 9.987], [10.12, 3.805, 6.405], [1.131, 5.807, 3.835], [7.505, 10.958, 4.404], [7.882, 3.713, 3.405], [11.967, 13.031, 2.803], [2.957, 3.176, 11.477], [3.266, 0.159, 8.149], [0.634, 12.05, 0.104], [3.463, 9.121, 9.621], [10.343, 3.215, 10.474]], "Si": [[9.727, 4.691, 2.941], [1.791, 4.919, 12.056], [7.837, 3.712, 1.263], [6.42, 12.121, 5.838]]}}, "run_times": ["a learned potential's quench at 0.5 K/ps in LAMMPS, 4 melts to a run, 4 runs (400 atoms): 4,254 to 6,722 s each on 4 vCPUs (AMD EPYC, Intel Xeon).", "a learned potential's quench of 6 small cells in LAMMPS (78 atoms): 259 s on 4 vCPUs (AMD EPYC).", "r²SCAN-D3 relaxation, 6 runs (78 to 83 atoms): 149 to 314 s each on 16 vCPUs (AMD EPYC, Intel Xeon).", "r²SCAN-D3 single point, 6 runs (78 to 83 atoms): 10 to 14 s each on 16 vCPUs (AMD EPYC, Intel Xeon).", "HSE06 single point, 6 runs (78 to 83 atoms): 17 to 47 s each on 16 vCPUs (AMD EPYC, Intel Xeon)."]}